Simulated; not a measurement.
{"formula": "Sc3Pd3In2Sn", "space_group": "Amm2", "property": "orbital make-up of the electronic states", "method": {"name": "r²SCAN, with Löwdin's projections of the states", "program": "our DFT code", "known_error": "In our tests on 61 crystals, our DFT code and VASP agreed within 0.05 eV on a centre and 1 point on a share nine times in ten, but another choice of orbitals often changes a share by 10 to 60% of itself, and typically moves a centre by 0.1 eV, or by 0.3 for an early metal's d and 0.7 for a metal's p."}, "notes": ["Our DFT code projects the states on free atoms' orbitals, made orthogonal by Löwdin's method, and our own script averages over energy, so counts and shares are approximate.", "A shell's centre is the mean energy of the middle 80% of its filled states, over all its element's atoms, and its marks are the means around their 10% and 90% points. Its count includes its share of the bonds, so a formally empty shell has one too.", "Energies are from the Fermi level, and states are counted down to −12 eV, or −17 for Sc 3d, In 5s, In 5p, Sn 5s and Sn 5p. A shell may have gaps between its marks, so its centre is a mean and needn't be a level. Weight in a distant band can pull a mark far out, and the centre too.", "Densities of states are of both spins, and are converged to about 5%, except beside narrow peaks and in dips. Those at the Fermi level are averaged over about 0.1 eV, so beside a steep edge they take in its tail.", "The rest of the states lies in shells that aren't named, such as most elements' outer s, or in no orbital, as between the atoms. Most metals' empty p shells aren't projected on, so their neighbours' counts and shares take in part of that weight.", "The d shell of Sc is wide enough to take in part of the neighbours' states, so its weight in the filled states and at the Fermi level can be too high.", "These states are calculated without spin–orbit coupling, which would split In 5p and Sn 5p."], "values": {"filled_shells": {"Sc 3d": {"electrons_per_atom": 1.7, "centre_eV": -1.98, "lower_mark_eV": -5.1, "upper_mark_eV": -0.2}, "Pd 4d": {"electrons_per_atom": 9.3, "centre_eV": -3.5, "lower_mark_eV": -4.5, "upper_mark_eV": -2.3}, "In 5s": {"electrons_per_atom": 1.2, "centre_eV": -5.98, "lower_mark_eV": -7.7, "upper_mark_eV": -1.9}, "In 5p": {"electrons_per_atom": 2.5, "centre_eV": -2.51, "lower_mark_eV": -5.7, "upper_mark_eV": -0.4}, "Sn 5s": {"electrons_per_atom": 1.4, "centre_eV": -7.96, "lower_mark_eV": -9.6, "upper_mark_eV": -2.8}, "Sn 5p": {"electrons_per_atom": 3.0, "centre_eV": -3.08, "lower_mark_eV": -5.6, "upper_mark_eV": -0.7}}, "states_at_the_fermi_level_per_eV_per_atom": 0.45, "mean_states_per_eV_per_atom_in_ranges_from_the_fermi_level": {"−1.5 to 0 eV": 0.54, "−0.3 to 0 eV": 0.52, "0 to 0.3 eV": 0.38, "0 to 1.5 eV": 0.56}, "shares_at_the_fermi_level_percent": {"Sc 3d": 54, "In 5p": 15, "Pd 4d": 8, "Sn 5p": 6, "In 5s": 1, "the rest": 16}, "states_at_the_fermi_level_per_eV_per_atom_of_its_element": {"Sc 3d": 0.74, "Pd 4d": 0.1, "In 5s": 0.015, "In 5p": 0.31, "Sn 5s": 0.02, "Sn 5p": 0.26}}, "structure": {"cell": {"a": 3.432, "b": 13.181, "c": 7.679}, "sites": [["Sc", "2a", 0, 0, 0], ["Sc", "4d", 0, 0.1993, 0.4147], ["Pd", "2a", 0, 0, 0.6027], ["Pd", "4e", 0.5, 0.1657, 0.1104], ["In", "4e", 0.5, 0.1378, 0.7487], ["Sn", "2b", 0.5, 0, 0.3325]], "relaxed_in": "r²SCAN", "starting_structure": "a guess, made by putting other elements into another crystal's structure, and relaxing or resizing it with learned potentials"}, "ground_state": {"method": "r²SCAN", "program": "our DFT code", "energy_above_hull_meV_per_atom": 0, "magnetic_order": "none"}, "notes_on_the_results": {"notes": ["Within 1.5 eV of the Fermi level the density of states, per eV and atom and averaged over about 0.1 eV, is highest (0.99) at the upper end of that range. Within 1.5 eV of the Fermi level it is lowest (0.28) at +0.40 eV."]}, "run_times": {"this_property": ["Our DFT code, r²SCAN single point with density of states (9 atoms, 360 k-points, 1,900-point k-mesh for the density of states): 50 s on 16 vCPUs (AMD EPYC)."]}}